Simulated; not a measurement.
{"reaction": "Mo(CH2CHCH2)Cp(CO)2 + (CH3)2NNH2 → Mo(CH3N(CH3)NH)Cp(CO)2 + CH3CHCH2", "what": "Protolysis in the gas: the CH3N(CH3)NH of (CH3)2NNH2 takes the place of CH2CHCH2 on Mo, and that leaves with its H.", "abbreviations": {"Cp": "cyclopentadienyl, C5H5", "CH2CHCH2": "allyl"}, "about": "One reaction of two uncharged molecules in the gas. The first is a precursor for atomic layer or chemical vapour deposition, a fragment of one or the product of its earlier exchanges, and the other a co-reactant, etchant, by-product or radical that it may meet. Such reactions run where doses overlap, and are only analogues of those on a surface. The reaction was listed by rule, so the same pair may react faster in another way, and its molecules may never have been made. Each is taken as a monomer, though some, such as BH3 and many of Al's, dimerise. Formulas show which atoms are joined, and no multiple bonds.", "method": {"program": "PySCF 2.15.1, in Gaussian basis sets with density fitting. Elements beyond Kr have scalar-relativistic core potentials, and lighter ones no relativity.", "search": "The learned potential OrbMol-v2 searched each molecule's shapes, conformers and spins. It sought the path from random guesses with the bonds half made, and by drawing the free molecules together, and followed each saddle down on both sides. Isomers of one complex are taken to interconvert freely.", "structures": "The lowest few forms of each molecule and the lowest path's saddles were relaxed in ωB97X-D3(BJ), in def2-TZVP with def2-SVP on C and H. So were that path's intermediates, and the reactants' complex and the deepest one where the potential binds them by over 34 kJ/mol, in one whole spin. That functional also gave the harmonic vibrations (by finite differences), the dipoles, the Mayer bond orders and the Hirshfeld charges, whose free atoms are spherical, spin-restricted Hartree–Fock ones.", "energies": "Single points on those structures in def2-TZVPD, with no counterpoise correction. ωB97M-V is the main method, and each molecule has the spin that is lowest in it. Open shells are unrestricted, and so is a singlet saddle, pair's complex or molecule with a partly filled d shell, where ωB97X-D3(BJ) finds that lower. Those states were tested for stability only in that functional, from which the others start. The d⁰ molecules of Cr, Ru and Os were tested too, unless a doubt says otherwise, but are taken as open shells only where all four functionals prefer that by 8 kJ/mol or more, since exact exchange favours it. Other singlet molecules are restricted and untested. r²SCAN has no exact exchange, and usually puts barriers too low. Spin–orbit coupling is left out, but for the levels of free O, OH and halogen atoms, which are from separate first-order PBE0 runs in our DFT code.", "thermal_terms": "Ideal gases at 1 bar, of rigid rotors with unscaled harmonic vibrations, each in one conformer. The entropy of modes under about 100 cm⁻¹ is damped by Grimme's formula. All the methods share these terms.", "rates": "Transition-state theory from the free reactants over each saddle, with Eckart's tunnelling. That is in series with their meeting, as hard spheres 5 Å across, and with the products' parting, by detailed balance with such a meeting (or for a single product, with its falling apart at kT/h). They're forward rates, in the limit of high pressure, with any complex in a steady state. An error of 10 kJ/mol changes one eightfold at 300 °C. The shared entropies' error can be tenfold too, and isn't in the spread."}, "known_errors": ["Against measurements on small molecules, ωB97M-V missed three of our five marks. Its reaction enthalpies are off by 7 kJ/mol on average (8%) in 27 cases with no transition metal, which passed, and by 20 (24%) in 14 with one, which missed. Its 16 rates of abstraction are off threefold on average, which passed. Its 12 other rates are off twentyfold, and their changes between like cases by 106%, which missed. The worst are its only two of transition metals: Ti(NMe2)4 with NH3 is ten million times too slow, for no known reason, and Fe(CO)4 with H2, which changes spin, 20,000 times too fast. Its 20 activation energies are off by 7 kJ/mol (42%), which missed. In that order CCSD(T), which lacks that Ti case, is off by 6%, 16%, elevenfold, eightfold and 21%. Four more cases have no calculated rate. Nearly all the rates are of silanes and germanes, and none is of Mo, W, Ru, Rh or Ir, nor of an exchange between centres, a silylation, an addition to an oxo or a transfer of O.", "In 47 random cases with a rate, most of them small, a separate search from other random starts gave one over ten times higher in 1 (2%), by 300,000 times, and over ten times lower in 2.", "DFT refines only the potential's lowest saddle for a stage, unless that fails. "], "molecules": {"Mo(CH2CHCH2)Cp(CO)2": {"spin": "singlet", "reacting_bonds": ["Mo–C 2.20 Å, order 0.59; summed over that group's 3 donor atoms, 1.98"], "charges_e": ["Mo +0.38"], "dipole_D": 3.95, "symmetry_number": 1}, "(CH3)2NNH2": {"spin": "singlet", "reacting_bonds": ["H–N 1.01 Å, order 0.99"], "dipole_D": 1.7, "symmetry_number": 1}, "Mo(CH3N(CH3)NH)Cp(CO)2": {"spin": "singlet", "reacting_bonds": ["Mo–N 2.10 Å, order 0.86; summed over that group's 2 donor atoms, 1.28"], "charges_e": ["Mo +0.38"], "dipole_D": 4.0, "symmetry_number": 1}, "CH3CHCH2": {"spin": "singlet", "reacting_bonds": ["H–C 1.10 Å, order 0.96"], "dipole_D": 0.39, "symmetry_number": 1}}, "reaction_enthalpy_at_298_K_kJ_mol": {"ωB97M-V": 2.7, "PW6B95-D3(BJ)": 0.7, "PBE0-D3(BJ)": 8.1, "r²SCAN-D4": -6.9, "range": "15.0 kJ/mol, of values near zero", "signs": "differ"}, "of_which_zero_point_kJ_mol": -2.9, "reaction_entropy_at_298_K_J_mol_K": 2.7, "ωB97M-V_reaction_free_energy_at_1_bar_kJ_mol": {"100 °C": 1.9, "200 °C": 1.9, "300 °C": 1.9, "400 °C": 2.0}, "paths": [{"whole_spin": "singlet", "tries": 288, "path": "The lowest found. A lower one may exist.", "stages": [{"saddle_between": "the reactants' complex and the products' complex, by descents on the potential, whose saddle is like this one", "imaginary_mode_cm-1": "1298i", "enthalpy_over_the_free_reactants_at_298_K_kJ_mol": {"ωB97M-V": 118.9, "PW6B95-D3(BJ)": 117.5, "PBE0-D3(BJ)": 106.8, "r²SCAN-D4": 90.1, "range": "28.8 kJ/mol, 27% of their mean size", "signs": "agree"}, "of_which_zero_point_kJ_mol": -10.2, "entropy_at_298_K_J_mol_K": -180.9, "parting": ["Mo–C 2.50 Å, order 0.55; summed over that group's 3 donor atoms, 0.83", "H–N 1.38 Å, order 0.31"], "forming": ["Mo–N 2.18 Å, order 0.60; summed over that group's 2 donor atoms, 0.63", "H–C 1.32 Å, order 0.66"], "charge_on_the_first_reactants_atoms_e": 0.02, "structure_Å": "Mo 0.00 0.00 0.00; C -0.91 2.28 -0.43; H -0.54 2.56 -1.42; H -2.00 2.18 -0.36; C -0.24 2.77 0.69; H -0.74 2.65 1.66; C 1.07 3.34 0.66; H 1.48 3.70 1.61; H 1.27 4.02 -0.18; C 0.04 0.10 2.39; H 0.01 1.01 2.98; C 1.21 -0.57 1.98; H 2.23 -0.22 2.13; C 0.83 -1.74 1.26; H 1.51 -2.48 0.85; C -0.59 -1.79 1.22; H -1.19 -2.60 0.80; C -1.09 -0.64 1.91; H -2.14 -0.40 2.10; C -1.72 -0.13 -0.92; O -2.73 -0.25 -1.46; C 0.41 -0.96 -1.64; O 0.63 -1.60 -2.58; C 3.49 -0.55 -0.99; H 2.80 -1.38 -0.81; H 4.50 -0.86 -0.71; H 3.48 -0.32 -2.08; N 3.10 0.60 -0.19; C 4.07 1.68 -0.34; H 4.13 2.05 -1.39; H 3.80 2.52 0.31; H 5.07 1.32 -0.05; N 1.80 1.09 -0.55; H 1.83 1.34 -1.55; H 1.64 2.27 0.15"}]}], "rates": {"°C": [100, 200, 300, 400], "log10_rate_constant_cm3_per_molecule_and_s": {"ωB97M-V": [-32.0, -28.6, -26.3, -24.7], "PW6B95-D3(BJ)": [-31.8, -28.5, -26.2, -24.6], "PBE0-D3(BJ)": [-30.3, -27.3, -25.2, -23.7], "r²SCAN-D4": [-28.0, -25.4, -23.7, -22.4], "range": [4.0, 3.2, 2.6, 2.3]}, "ωB97M-V_log10_chance_per_collision": [-22.5, -19.2, -16.9, -15.3], "ωB97M-V_limited_at_300_°C_by": "a saddle", "ωB97M-V_tunnelling_factor_at_the_highest_saddle": [3.7, 2.1, 1.6, 1.4]}, "run_times": ["search over shapes, conformers and spins, with the learned potential OrbMol-v2, 3 runs (9 to 23 atoms): 20 to 249 s each on 4 vCPUs (AMD EPYC, Intel Xeon).", "ωB97X-D3(BJ) relaxations and vibrations, and single points in four functionals, in PySCF (23 atoms): 2,942 s on 8 vCPUs (Intel Xeon).", "ωB97X-D3(BJ) relaxations and vibrations, and single points in four functionals, in PySCF, 2 runs (9 to 12 atoms): 117 to 291 s each on 4 vCPUs (AMD EPYC).", "search over shapes, conformers and spins, with the learned potential OrbMol-v2 (26 atoms): 191 s on 16 vCPUs (AMD EPYC).", "ωB97X-D3(BJ) relaxations and vibrations, and single points in four functionals, in PySCF (26 atoms): 4,914 s on 16 vCPUs (AMD EPYC).", "search for a reaction's path, with the learned potential OrbMol-v2, 3 runs (35 atoms): 2,852 to 4,219 s each on 16 vCPUs (AMD EPYC).", "ωB97X-D3(BJ) saddle search and vibrations, and single points in four functionals, in PySCF (35 atoms): 11,234 s on 16 vCPUs (Intel Xeon)."]}